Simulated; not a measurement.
{"formula": "Ti3Mn5B2", "space_group": "P4/mbm", "property": "magnetic ground state among collinear orders", "method": {"name": "r²SCAN", "program": "dft", "known_error": "On metals of V to Ni other than oxides and halides in our tests, it told rightly whether a magnet has a net moment or is an antiferromagnet in 82 of 96, made strong magnets' net moments 14% too large on average, and gave moments to 13 of 22 that have no magnetic order. Its competing phases and elements may have used any of our builds. Put on one zero, their energies agreed within 0.13 meV per atom in nine of ten, but about one magnetic run in fifty ended in another state."}, "notes": ["The moments are spins alone, and a site's is that within a sphere whose radius is about 0.4 of its atom's shortest bond.", "A label such as Ti1 counts that element's sites, in the structure's order.", "Moments that are too large can reverse the polarisation's sign, as they do in iron.", "In our tests r²SCAN made most magnetic metals' net moments too large, a few by over half. A weak moment can be several times too large, and even a large one may not be real."], "caution": "Some of these results are doubtful; see the notes after them.", "structure": {"cell": {"a": 8.762, "c": 3.094}, "sites": [["Ti", "2a", 0, 0, 0], ["Ti", "4g", 0.1718, 0.6718, 0], ["Mn", "2c", 0, 0.5, 0.5], ["Mn", "8j", 0.0701, 0.2195, 0.5], ["B", "4g", 0.3793, 0.8793, 0]], "relaxed_in": "r²SCAN", "starting_structure": "a guess, made by putting other elements into another crystal's structure, and relaxing or resizing it with learned potentials"}, "values": {"magnetic_order": "ferrimagnetic", "kind_of_order_is_decided_in_this_method": true, "net_moment_μB_per_formula_unit": 8.34, "magnetisation_T": 0.82, "site_moments_μB": {"Ti1": -0.73, "Ti2": -0.76, "Mn1": 1.97, "Mn2": 2.31, "B": -0.18}, "spin_polarisation_at_fermi_level_percent": -39, "list_of_orders": [{"order": "parallel spins on Mn1 and Mn2 with Ti1 and Ti2 opposed", "energy_meV_per_magnetic_atom": 0}, {"order": "spins opposed in none of the Mn2–Mn2 pairs at 2.61 Å, none at 2.85 Å and half of the Mn1–Mn1 pairs at 3.09 Å", "energy_meV_per_magnetic_atom": 73}, {"order": "spins opposed in none of the Mn2–Mn2 pairs at 2.61 Å, none at 2.85 Å and all of the Mn1–Mn1 pairs at 3.09 Å", "energy_meV_per_magnetic_atom": 126}]}, "ground_state": {"method": "r²SCAN", "program": "dft", "energy_above_hull_meV_per_atom": 77}, "notes_on_the_results": {"notes": ["By their coarse meshes of k-points, the list's energies can be several meV off.", "The polarisation is averaged over about 0.1 eV, and is negative since it favours the minority spin.", "This is the lowest state found from 18 collinear starts. The list's distances and energies, per Mn, are from rougher runs with fewer k-points, on the structure relaxed from parallel spins. With the two compared states relaxed and with the full k-points, the best other state of short period whose large spins aren't parallel (spins opposed in none of the Mn2–Mn2 pairs at 2.61 Å, none at 2.85 Å and all of Mn1–Mn1 at 3.09 Å) lies 117 meV per Mn higher. An order that turns over less often, as with two layers up and two down, or unevenly, as with one spin in four, lies closer to parallel spins, at +66 meV per Mn with the full k-points, but isn't counted as the best other state. The list leaves out further states, from +146 up."]}}